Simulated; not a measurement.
{"material": "F-43m GaAs(110) on Pnma Na₂S₅(110)", "family": "junctions of semiconductors and insulators", "design": {"substrate": "Na2S5", "film": "GaAs", "fit": 1}, "method": "One abrupt interface between two stoichiometric slabs in vacuum, at 0 K, with the film strained to the substrate. Indices are on the axes of each space group's standard setting. Each crystal was relaxed beforehand in r²SCAN+rVV10 in VASP. The learned potential PET-MAD ranked its faces and endings, and with D3 chose the arrangement, and but for magnetic metals and some other magnets set the film's thinning and inner displacements and each slab's far face, which DFT holds as they are. r²SCAN+rVV10 in our DFT code (PAW, 480 eV, dipole correction) relaxed up to 6 Å on each side of the interface, and the same atoms of each slab alone, for up to three pairs of endings. The values are those of the pair with the highest work of separation less the cost of its two cuts, which is the potential's less what the bare slabs gain in DFT. Band edges are those of the unstrained bulk crystals in HSE06, plus any spin–orbit shift from r²SCAN in VASP, lined up by the atoms' potentials in each slab's middle, and followed to the interface along any field there.", "check_against_measurements": {"summary": "The valence offsets were compared with published measurements on 103 pairs, whatever face was measured, and the conduction offsets on 40, many of them derived from measured gaps. They were 0.91 and 0.93 eV off (root mean square). Half of the valence offsets were within 0.38 eV, but 19 missed by over 1 eV, and the worst by 3.9 eV. Sorted afterwards, those with a face that is said to be made neutral by a partly filled plane, or with a warning of a field, did no better than predicting no change, and those with a gap of over 6 eV were about 1.2 eV off. The work and the dipole are unchecked. About a fifth of the library was added after this comparison: most of its magnets, ordered alloys and semimetals, every crystal of over 24 atoms, and those with Pr, Nd or a noble gas.", "properties": {"valence offset": {"bar": "missed, with a mean error in a change of 0.92 eV, against a bar of 0.35 and 1.76 for predicting no change", "least_change_taken_as_resolved": "0.95 eV"}, "conduction offset": {"bar": "missed, with a mean error in a change of 0.70 eV, against a bar of 0.35 and 1.42 for predicting no change", "least_change_taken_as_resolved": "0.95 eV"}}}, "known_limit": "Our DFT code often warns that a k-mesh, which is shifted off Γ, lacks the crystal's symmetry. For 107 bulk crystals with that warning, the HSE06 gaps were within 0.1 eV of VASP's. Its effect on the slabs is untested.", "warnings": ["Only those faces of Na₂S₅ that have small cells were tried, so it may have one of lower energy.", "Nothing tests how far the two crystals would react in time, or whether this interface could be grown. Other faces, endings or oxygen contents can give very different values."], "caution": "Some of these results are doubtful; see the notes after them.", "substrate": {"formula": "Na2S5", "space_group": "Pnma", "lattice_lengths_A": [7.573, 14.385, 5.74], "face": "(110)", "cells_in_the_ending": 1, "outer_planes_before_relaxing": "NaS, S at 0.9 Å, S₃ at 1.5 Å, Na₂ at 2.2 Å (the cut goes through a plane of NaS₂, and leaves it partly filled, with NaS)", "on_the_relaxed_bare_face": "each element's outermost atom lies at a depth of 0.0 Å for S and 0.3 Å for Na", "hse06_gap_eV": 2.78, "r2scan_rvv10_gap_without_spin_orbit_coupling_eV": 1.96, "spin_orbit_coupling_included": false, "bare_ionisation_energy_eV": 5.09, "bare_electron_affinity_eV": 2.31}, "film": {"formula": "GaAs", "space_group": "F-43m", "lattice_lengths_A": [5.65, 5.65, 5.65], "face": "(110)", "cells_in_the_ending": 1, "outer_planes_before_relaxing": "GaAs, GaAs at 2.0 Å", "on_the_relaxed_bare_face": "each element's outermost atom lies at a depth of 0.0 Å for As and 0.7 Å for Ga", "note": "The lattice lengths are the unstrained crystal's, and the bare levels the strained film's.", "hse06_gap_eV": 1.31, "r2scan_rvv10_gap_without_spin_orbit_coupling_eV": 1.02, "spin_orbit_coupling_included": true, "bare_ionisation_energy_eV": 5.22, "bare_electron_affinity_eV": 3.91}, "fit": "4 cells of GaAs(110) on 1 of Na₂S₅(110), with [001] along [001], in 93.3 Å² and 180 atoms; the film is strained by +1.7% and +1.6% in the plane and −0.7% along its normal", "values": {"valence_offset_eV": 0.99, "conduction_offset_eV": -0.49, "work_of_separation_J_per_m2": 0.46, "shortest_distance_across_A": 2.22, "interface_dipole_eV": 1.12, "alignment": "straddling (type I), with the lower conduction edge in GaAs and the higher valence edge in GaAs"}, "standard_errors": {}, "definitions": {"valence_offset_eV": "The film's valence edge less the substrate's.", "conduction_offset_eV": "The film's conduction edge less the substrate's.", "work_of_separation_J_per_m2": "The energy to part the interface into two relaxed slabs, with the film still strained.", "shortest_distance_across_A": "The shortest distance between an atom of the substrate and one of the film.", "interface_dipole_eV": "How far joining raises the film's levels against the substrate's, from where a common vacuum level puts them."}, "search": ["the learned potential PET-MAD, with D3's dispersion, relaxed 32 placings, and has a work of separation of 0.41 J/m² for this one", "Na₂S₅ ends, before relaxing and in one cell of its face, in NaS, S at 0.9 Å, S₃ at 1.5 Å, Na₂ at 2.2 Å (the cut goes through a plane of NaS₂, and leaves it partly filled, with NaS)", "GaAs ends, before relaxing and in one cell of its face, in GaAs, GaAs at 2.0 Å"], "other_endings": [], "bonding": "shortest distance across 2.22 Å (Ga–S, the film's atom first); contacts within 1.17 times their covalent radii and 0.7 Å of both atoms' shortest: Ga–S 2.1 per nm² at 2.22–2.40 Å, As–S 1.1 per nm² at 2.32 Å, As–Na 2.1 per nm² at 2.81–3.03 Å, Ga–Na 1.1 per nm² at 3.13 Å", "structure": {"cell_A": [[5.74, 0.0, 0.0], [0.0, 16.257, 0.0], [0.0, 0.0, 57.6]], "symbols": "S Na S S S S Na Na S S S S S Na Na S S S S S Na Na S S S S S Na Na S S S S S Na Na S S S S S Na Na S S S S S Na Na S S S S S Na Na S S S S S Na Na S S S S S Na Na S S S S S Na Na S S S S Na S Ga As Ga As Ga As Ga As Ga As Ga As Ga As Ga As Ga As Ga As Ga As Ga As Ga As Ga As Ga As Ga As Ga As Ga As Ga As Ga As Ga As Ga As Ga As Ga As Ga As Ga As Ga As Ga As Ga As Ga As Ga As Ga As Ga As Ga As Ga As Ga As Ga As Ga As Ga As Ga As Ga As Ga As Ga As Ga As Ga As Ga As Ga As Ga As", "substrate_atoms": 84, "positions_from_the_learned_potential_A": [[4.97, 3.69, 6.67], [1.48, 5.38, 7.0], [0.86, 2.81, 7.58], [4.07, 5.0, 8.02], [4.86, 10.51, 8.13], [5.03, 6.87, 8.02], [2.9, 8.74, 9.03], [0.05, 0.57, 9.03], [0.68, 10.55, 9.43], [0.86, 6.74, 9.37], [1.56, 12.45, 9.44], [3.55, 2.2, 10.01], [4.77, 14.57, 10.14], [1.22, 3.99, 10.19], [4.08, 11.83, 10.71], [1.98, 1.23, 10.91], [0.67, 13.62, 10.92], [4.47, 3.37, 11.46], [3.87, 9.1, 11.56], [3.52, 5.22, 11.56], [0.02, 7.06, 12.17], [2.88, 15.13, 12.19], [2.23, 8.9, 12.79], [1.92, 5.04, 12.85], [1.3, 10.74, 12.89], [5.1, 0.48, 13.34], [3.82, 12.84, 13.48], [1.69, 2.29, 13.5], [4.56, 10.05, 14.19], [0.95, 15.77, 14.22], [2.23, 11.87, 14.35], [4.16, 1.61, 14.8], [4.79, 7.31, 14.84], [5.1, 3.45, 14.9], [2.87, 5.29, 15.52], [0.0, 13.42, 15.52], [0.64, 7.13, 16.14], [0.95, 3.28, 16.2], [1.57, 8.98, 16.24], [3.51, 14.97, 16.69], [4.79, 11.08, 16.83], [1.18, 0.53, 16.85], [4.05, 8.29, 17.55], [1.92, 14.0, 17.57], [0.64, 10.11, 17.7], [4.44, 16.1, 18.15], [3.82, 5.54, 18.19], [3.51, 1.69, 18.25], [0.0, 3.53, 18.87], [2.87, 11.66, 18.87], [2.23, 5.37, 19.49], [1.92, 1.51, 19.55], [1.3, 7.21, 19.59], [5.1, 13.21, 20.04], [3.82, 9.31, 20.18], [1.69, 15.02, 20.2], [4.56, 6.53, 20.9], [0.95, 12.24, 20.92], [2.23, 8.34, 21.05], [4.16, 14.34, 21.5], [4.79, 3.78, 21.54], [5.17, 16.15, 21.71], [2.89, 1.72, 22.19], [0.02, 9.91, 22.19], [0.69, 3.64, 22.78], [1.01, 15.95, 23.04], [1.54, 5.52, 22.88], [3.63, 11.48, 23.53], [4.77, 7.6, 23.51], [1.32, 13.2, 23.55], [4.01, 4.9, 24.01], [1.95, 10.55, 24.25], [0.61, 6.61, 24.4], [4.65, 12.39, 25.09], [3.93, 1.76, 24.86], [3.82, 14.29, 25.42], [0.28, 16.18, 25.78], [2.83, 8.33, 25.46], [2.49, 1.7, 26.33], [2.57, 14.26, 27.05], [1.43, 3.53, 26.05], [3.5, 6.1, 26.79], [4.53, 3.6, 26.64], [1.64, 4.8, 27.62], [1.51, 8.23, 50.28], [2.7, 6.19, 50.93], [3.96, 6.2, 48.81], [5.38, 8.23, 48.73], [1.11, 8.23, 46.74], [2.54, 6.2, 46.76], [3.97, 6.2, 44.77], [5.39, 8.23, 44.77], [1.1, 8.23, 42.79], [2.52, 6.2, 42.79], [3.97, 6.2, 40.8], [5.39, 8.23, 40.8], [1.1, 8.23, 38.82], [2.52, 6.2, 38.82], [3.97, 6.2, 36.84], [5.39, 8.23, 36.84], [1.1, 8.23, 34.86], [2.52, 6.2, 34.86], [3.97, 6.25, 32.85], [5.42, 8.25, 32.86], [1.1, 8.26, 30.82], [2.56, 6.24, 30.82], [4.23, 6.35, 28.96], [5.64, 8.33, 28.7], [1.51, 12.29, 50.28], [2.7, 10.26, 50.93], [3.96, 10.26, 48.81], [5.38, 12.29, 48.73], [1.11, 12.3, 46.74], [2.54, 10.26, 46.76], [3.97, 10.26, 44.77], [5.39, 12.3, 44.77], [1.1, 12.3, 42.79], [2.52, 10.26, 42.79], [3.97, 10.26, 40.8], [5.39, 12.3, 40.8], [1.1, 12.3, 38.82], [2.52, 10.26, 38.82], [3.97, 10.26, 36.84], [5.39, 12.3, 36.84], [1.1, 12.3, 34.86], [2.52, 10.26, 34.86], [3.98, 10.29, 32.87], [5.41, 12.31, 32.86], [1.05, 12.33, 30.78], [2.51, 10.3, 30.89], [4.37, 10.31, 29.32], [5.53, 12.32, 28.66], [1.51, 0.1, 50.28], [2.7, 14.32, 50.93], [3.96, 14.33, 48.81], [5.38, 0.1, 48.73], [1.11, 0.1, 46.74], [2.54, 14.33, 46.76], [3.97, 14.33, 44.77], [5.39, 0.1, 44.77], [1.1, 0.1, 42.79], [2.52, 14.33, 42.79], [3.97, 14.33, 40.8], [5.39, 0.1, 40.8], [1.1, 0.1, 38.82], [2.52, 14.33, 38.82], [3.97, 14.33, 36.84], [5.39, 0.1, 36.84], [1.1, 0.1, 34.86], [2.52, 14.33, 34.86], [3.95, 14.31, 32.85], [5.4, 0.08, 32.87], [1.04, 0.04, 30.81], [2.5, 14.33, 30.85], [4.05, 14.28, 28.94], [5.47, 0.08, 28.72], [1.51, 4.16, 50.28], [2.7, 2.13, 50.93], [3.96, 2.13, 48.81], [5.38, 4.17, 48.73], [1.11, 4.17, 46.74], [2.54, 2.14, 46.76], [3.97, 2.14, 44.77], [5.39, 4.17, 44.77], [1.1, 4.17, 42.79], [2.52, 2.14, 42.79], [3.97, 2.14, 40.8], [5.39, 4.17, 40.8], [1.1, 4.17, 38.82], [2.52, 2.14, 38.82], [3.97, 2.14, 36.84], [5.39, 4.17, 36.84], [1.1, 4.17, 34.86], [2.52, 2.14, 34.86], [4.0, 2.11, 32.91], [5.38, 4.19, 32.92], [1.19, 4.2, 31.03], [2.46, 2.1, 30.99], [4.23, 2.0, 29.4], [5.41, 4.14, 29.16]], "relaxed_positions_A": [[4.97, 3.69, 6.67], [1.48, 5.38, 7.0], [0.86, 2.81, 7.58], [4.07, 5.0, 8.02], [4.86, 10.51, 8.13], [5.03, 6.87, 8.02], [2.9, 8.74, 9.03], [0.05, 0.57, 9.03], [0.68, 10.55, 9.43], [0.86, 6.74, 9.37], [1.56, 12.45, 9.44], [3.55, 2.2, 10.01], [4.77, 14.57, 10.14], [1.22, 3.99, 10.19], [4.08, 11.83, 10.71], [1.98, 1.23, 10.91], [0.67, 13.62, 10.92], [4.47, 3.37, 11.46], [3.87, 9.1, 11.56], [3.52, 5.22, 11.56], [0.02, 7.06, 12.17], [2.88, 15.13, 12.19], [2.23, 8.9, 12.79], [1.92, 5.04, 12.85], [1.3, 10.74, 12.89], [5.1, 0.48, 13.34], [3.82, 12.84, 13.48], [1.69, 2.29, 13.5], [4.56, 10.05, 14.19], [0.95, 15.77, 14.22], [2.23, 11.87, 14.35], [4.16, 1.61, 14.8], [4.79, 7.31, 14.84], [5.1, 3.45, 14.9], [2.87, 5.29, 15.52], [0.0, 13.42, 15.52], [0.64, 7.13, 16.14], [0.95, 3.28, 16.2], [1.57, 8.98, 16.24], [3.51, 14.97, 16.69], [4.79, 11.08, 16.83], [1.18, 0.53, 16.85], [4.05, 8.29, 17.55], [1.92, 14.0, 17.57], [0.64, 10.11, 17.7], [4.44, 16.1, 18.15], [3.82, 5.54, 18.19], [3.51, 1.69, 18.25], [0.0, 3.53, 18.87], [2.87, 11.66, 18.87], [2.23, 5.37, 19.49], [1.92, 1.51, 19.55], [1.3, 7.21, 19.59], [5.1, 13.21, 20.04], [3.82, 9.31, 20.18], [1.69, 15.02, 20.2], [4.56, 6.53, 20.9], [0.95, 12.24, 20.92], [2.23, 8.34, 21.05], [4.16, 14.34, 21.5], [4.79, 3.78, 21.54], [5.16, 16.15, 21.68], [2.86, 1.74, 22.2], [0.03, 9.91, 22.2], [0.66, 3.63, 22.83], [1.01, 15.93, 22.99], [1.58, 5.49, 22.91], [3.61, 11.46, 23.51], [4.83, 7.61, 23.46], [1.3, 13.18, 23.6], [4.04, 4.92, 24.12], [1.95, 10.51, 24.25], [0.66, 6.61, 24.39], [4.63, 12.36, 25.07], [3.76, 1.76, 24.84], [3.76, 14.26, 25.4], [0.11, 16.2, 25.68], [2.95, 8.35, 25.52], [2.31, 1.57, 26.31], [2.59, 14.25, 27.08], [1.19, 3.38, 26.14], [3.59, 6.07, 26.68], [4.24, 3.51, 26.79], [1.38, 4.47, 27.84], [1.55, 8.24, 50.27], [2.74, 6.21, 50.92], [4.0, 6.21, 48.8], [5.42, 8.25, 48.72], [1.15, 8.25, 46.73], [2.58, 6.22, 46.76], [4.01, 6.22, 44.76], [5.43, 8.25, 44.76], [1.14, 8.25, 42.78], [2.56, 6.22, 42.78], [4.01, 6.22, 40.8], [5.43, 8.25, 40.8], [1.14, 8.25, 38.82], [2.56, 6.22, 38.82], [4.01, 6.22, 36.83], [5.43, 8.25, 36.83], [1.14, 8.25, 34.85], [2.56, 6.22, 34.85], [4.0, 6.28, 32.84], [5.45, 8.27, 32.85], [1.12, 8.27, 30.8], [2.61, 6.27, 30.79], [4.18, 6.42, 28.79], [5.68, 8.34, 28.66], [1.55, 12.31, 50.27], [2.74, 10.27, 50.92], [4.0, 10.28, 48.8], [5.42, 12.31, 48.72], [1.15, 12.31, 46.73], [2.58, 10.28, 46.76], [4.01, 10.28, 44.76], [5.43, 12.31, 44.76], [1.14, 12.31, 42.78], [2.56, 10.28, 42.78], [4.01, 10.28, 40.8], [5.43, 12.31, 40.8], [1.14, 12.31, 38.82], [2.56, 10.28, 38.82], [4.01, 10.28, 36.83], [5.43, 12.31, 36.83], [1.14, 12.31, 34.85], [2.56, 10.28, 34.85], [4.01, 10.3, 32.87], [5.45, 12.31, 32.84], [1.08, 12.32, 30.77], [2.55, 10.3, 30.87], [4.43, 10.31, 29.33], [5.58, 12.31, 28.64], [1.55, 0.11, 50.27], [2.74, 14.34, 50.92], [4.0, 14.34, 48.8], [5.42, 0.12, 48.72], [1.15, 0.12, 46.73], [2.58, 14.35, 46.76], [4.01, 14.35, 44.76], [5.43, 0.12, 44.76], [1.14, 0.12, 42.78], [2.56, 14.35, 42.78], [4.01, 14.35, 40.8], [5.43, 0.12, 40.8], [1.14, 0.12, 38.82], [2.56, 14.35, 38.82], [4.01, 14.35, 36.83], [5.43, 0.12, 36.83], [1.14, 0.12, 34.85], [2.56, 14.35, 34.85], [3.99, 14.31, 32.85], [5.44, 0.08, 32.85], [1.09, 0.03, 30.82], [2.55, 14.31, 30.85], [4.1, 14.26, 28.94], [5.55, 0.03, 28.69], [1.55, 4.18, 50.27], [2.74, 2.15, 50.92], [4.0, 2.15, 48.8], [5.42, 4.18, 48.72], [1.15, 4.19, 46.73], [2.58, 2.15, 46.76], [4.01, 2.15, 44.76], [5.43, 4.19, 44.76], [1.14, 4.18, 42.78], [2.56, 2.15, 42.78], [4.01, 2.15, 40.8], [5.43, 4.19, 40.8], [1.14, 4.18, 38.82], [2.56, 2.15, 38.82], [4.01, 2.15, 36.83], [5.43, 4.19, 36.83], [1.14, 4.18, 34.85], [2.56, 2.15, 34.85], [4.05, 2.11, 32.92], [5.4, 4.21, 32.94], [1.25, 4.24, 31.1], [2.49, 2.1, 30.99], [4.31, 1.89, 29.46], [5.35, 4.16, 29.3]], "largest_force_eV_per_A": 0.065}, "notes_on_the_results": {"warnings": ["Na₂S₅'s bare levels, and so the dipole, are those of its partly filled plane, and may be far from a real surface's. So may the line-up, where the crystals hardly bond.", "The crystals have begun to react or mix, and the values include that. These atoms have lost at least half of their shortest bonds to their own crystal, and are bonded to the other: 1 S of Na₂S₅ (from S to Ga) and 1 S of Na₂S₅ (from S to As)."]}, "run_times": ["structure search with the learned potential PET-MAD and D3 (180 atoms): 323 s on 16 vCPUs (AMD EPYC).", "r²SCAN+rVV10 potentials and edges of a bulk crystal in our DFT code, 2 runs (2 to 28 atoms): 9 to 12 s each on 16 vCPUs (AMD EPYC, Intel Xeon).", "HSE06 band edges of a bulk crystal in our DFT code (28 atoms): 9 s on 60 vCPUs (AMD EPYC).", "HSE06 band edges of a bulk crystal in our DFT code (2 atoms): 11 s on 16 vCPUs (Intel Xeon).", "r²SCAN+rVV10 relaxation of a slab in our DFT code, 3 runs (84 to 180 atoms): 73 to 932 s each on 16 vCPUs (AMD EPYC, Intel Xeon).", "r²SCAN+rVV10 single point of a slab in our DFT code, 3 runs (84 to 180 atoms): 49 to 316 s each on 16 vCPUs (AMD EPYC, Intel Xeon)."]}